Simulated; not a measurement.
{"formula": "Ra2BrCl3", "space_group": "P-4m2", "property": "Bader charges", "method": {"name": "r²SCAN+rVV10, with Bader's analysis of the density", "program": "our DFT code", "known_error": "In our tests on over 100 crystals, our DFT code's and VASP's mean charges of an element differed by 0.01 e in the median, and by about 0.3 e at most, in perchlorates, where our DFT code's match a calculation with all the electrons."}, "notes": ["A Bader charge is not an oxidation state: in a salt it's usually smaller, and in an alloy it also counts how the atoms share the space.", "Our own script averages the atoms' charges, and gives any maximum of the density on a bond between two like atoms of a non-metal or metalloid to those atoms.", "The values leave out spin–orbit coupling.", "The remaining notes are on the crystal's structure and ground state.", "Nearly all the compounds of Ra from which the hull is built are copies of like elements' compounds, so a missing competing phase is likelier than usual.", "The gap of a halide in r²SCAN+rVV10 is typically 25 to 35% too narrow, by our tests.", "With spin–orbit coupling a gap in r²SCAN+rVV10 is usually too narrow, so it needn't be nearer the real one than the gap without."], "values": {"mean_charges_e": {"Ra": 1.65, "Br": -0.79, "Cl": -0.84}, "mean_basin_volumes_Å3": {"Ra": 31.0, "Br": 39.2, "Cl": 34.6}}, "structure": {"cell": {"a": 5.355, "c": 7.575}, "sites": [["Ra", "2g", 0, 0.5, 0.2572], ["Br", "1a", 0, 0, 0], ["Cl", "1b", 0.5, 0.5, 0], ["Cl", "1c", 0.5, 0.5, 0.5], ["Cl", "1d", 0, 0, 0.5]], "relaxed_in": "r²SCAN+rVV10", "starting_structure": "a guess, made by putting other elements into another crystal's structure, with its cell estimated from like compounds, by learned potentials and a fit to DFT's volumes"}, "ground_state": {"method": "r²SCAN+rVV10", "program": "our DFT code", "energy_above_hull_meV_per_atom": 45, "magnetic_order": "none"}, "notes_on_the_results": {"notes": ["The basins leave out 6% of the cell, where the density is under 0.001 electrons per bohr³."]}, "run_times": {"this_property": ["Our DFT code, r²SCAN+rVV10 single point with Bader charges (6 atoms, 245 k-points): 38 s on 4 vCPUs (Intel Xeon)."]}}